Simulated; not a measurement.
{"property": "local vibrational modes of a defect", "host": "SiGe, ordered as zinc blende (the real alloy is random)", "formula": "SiGe", "defect": "C on a site of Si paired with a vacancy of Si", "symbol": "C_Si–v_Si", "charge": "-1", "space_group_of_the_host": "F-43m", "series": ["Local modes of C on a site of Si paired with another defect, in SiGe, ordered as zinc blende (the real alloy is random)", "Local modes of C_Si–v_Si in SiGe, ordered as zinc blende (the real alloy is random), by charge", "Local modes of C_Si–v_Si(-1) across hosts"], "method": "Every value is calculated by DFT, and not measured, in the plane-wave PAW program VASP 6.6.1, and is in the meta-GGA r²SCAN unless it's under another method's name. The cell has 64 sites, on the lattice of r²SCAN in our DFT code, with a shifted 2×2×2 k-mesh, a cutoff of 500 eV and the PAW files C_GW_new, Ge_d and Si. Its charge has a uniform background, and its forces no correction for that. Each run began with a rough one in PBEsol, from neutral atoms, whose mismatch in charge can set off a BRMIX warning there. The form and spin that it starts from were the lowest at this charge in HSE06, in a search of many sites, shapes and spins in our DFT code, on an earlier build, in which this charge is stable for some Fermi levels. That leaves out states whose carrier spreads into the host's bands. Such a search misses a lower form in about 4% of cases. r²SCAN relaxed that start, and moved the light atom (C#1) by ±0.02 Å along three axes. The other force constants began as the perfect supercell's in r²SCAN, with guessed springs for new bonds. Those that a local mode needs were then calculated, by further moves along it, until at least 95% of it lay along calculated moves. That analysis is by our own code. To compare methods, r²SCAN, the screened hybrid HSE06 and the GGAs PBEsol and RPBE were each set to relax the defect in a cell of 64 sites with one k-point, and to move it there along the highest of those modes, up to three (only the highest of a degenerate set), allowing for a small change in their shape. All keep that one lattice. Each method's own would change its values. There is no dispersion term, spin–orbit coupling, temperature or zero-point expansion of the lattice.", "lab_check": "For modes of heavier atoms, r²SCAN passed a check against 45 measured lines in semiconductors, with none in an oxide. It found no mode for one. Its harmonic values of the rest were 2.0% off on average and 9% at worst, and its changes between defects in one host were 8% off, with the right sign in 269 of the 270 that were over 3%. HSE06 was about 2% off, and PBEsol and RPBE 3 to 4% too low. Over both H and heavier atoms, 45 isotope shifts were 4.6% off. Most of the measured lines were read in abstracts, reviews and tables, and no mode in a gap of the host's bands was among them.", "known_error": "No larger cell was tried in this host. In silicon, a cell of this size with this k-mesh mostly gave wavenumbers up to 3% lower than one of 216 sites, and another structure for H beside Pt or Ag. Harder PAW files at 950 eV changed 115 defects' modes by 0.5% on average and 7% at most. Moving every atom changed three defects' by at most 0.2%. A mode near a band's edge can count as local in one cell and not in another, and one can be missed if it's weakly localised, above all in a gap, or if it lies mostly on a displaced neighbour. Under 1,000 cm⁻¹ HSE06's values, which come from its forces, are now and then rough. ", "definitions": "A local mode here lies outside the perfect crystal's phonon bands (over 1% above their top, or in a gap and 2.5% clear of them), and has at least 30% of its kinetic energy on the light atoms and their neighbours. The defect's other atoms may have modes of their own, which are given apart, and only where they were calculated and lie over 2% above the bands. The point group is that of the atoms within about 3 Å of the defect, to 0.05 Å. Modes that it makes degenerate are given as one, at their mean, since the cell's shape and its k-points can split them, and can lower the point group too. Wavenumbers are harmonic unless they're called anharmonic, and are for each element's commonest isotope. Whether a mode shows in infrared absorption or Raman scattering isn't calculated. A light atom's force constants and own wavenumbers are with every other atom held, along its three principal axes, and aren't lines of a spectrum. Its quartiles are those of the wavenumbers among which its kinetic energy along that axis is shared once all atoms move. Inside the host's bands these are rough, since they rest mostly on the perfect crystal's force constants, and are no sharp lines. A small v is a vacancy.", "notes": ["The perfect host's force constants were calculated with the PAW file Ge_d_GW in place of Ge_d.", "In the search another spin lay within about 0.1 eV, so its spin is undecided.", "In r²SCAN an empty level lies only 0.13 eV above a filled one of the same spin, which can soften its modes too much.", "A light atom's bond is 1.0% off that of the search, whose cell had 216 sites, so this cell may be too small for it."], "structure_in_r²SCAN": {"shape": "One C lies on a 4-fold site of Si, with 4 Ge at 2.10 to 2.11 Å. A 4-fold site of Si is empty, 3.97 Å from the C.", "point_group": "Cs", "atoms_Å": {"C#1": "0.000 0.000 0.000", "Ge#2": "-1.197 1.196 1.241", "Ge#3": "-1.195 -1.245 -1.207", "Ge#4": "1.284 -1.285 1.065", "Ge#5": "1.244 1.194 -1.208"}, "largest_force_left_eV/Å": 0.005}, "electrons_in_r²SCAN": {"net_spin_μB": 1, "moments_in_the_atoms'_spheres_μB": {"Ge#4": 0.07}, "least_gap_within_one_spin_at_the_k_point_eV": 0.13, "energies_of_other_net_spins_above_it_unrelaxed_with_64_sites_and_one_k_point_eV": {"3 μB": 0.64}}, "top_of_the_host's_phonon_bands_in_r²SCAN": "416 cm⁻¹, from the force constants of a perfect cell of 216 sites.", "local_modes": [{"r²SCAN_wavenumber_cm⁻¹": 522, "degeneracy": 1, "lies": "26% above the host's phonon bands", "shares_of_its_kinetic_energy": {"C#1": 0.93, "Ge#3": 0.02, "Ge#5": 0.02}, "moves_for_a_longest_of_1": {"C#1": "0.69 0.72 0.02", "Ge#3": "-0.04 -0.04 -0.02", "Ge#5": "-0.04 -0.04 0.02"}, "changes_of_bonds_with_those_moves": {"C#1–Ge#3": 0.89, "C#1–Ge#5": -0.87}, "direction_of_C#1's_move": "2° from a ⟨110⟩ direction", "isotopes_in_r²SCAN": [{"change": "¹³C in place of ¹²C at C#1", "wavenumber_cm⁻¹": 503, "shift_cm⁻¹": -19.0}], "by_method_with_64_sites_and_one_k_point_cm⁻¹": {"r²SCAN": 526, "HSE06": 547, "PBEsol": 522, "RPBE": 523}, "methods'_range_as_%_of_their_mean": 4.7}, {"r²SCAN_wavenumber_cm⁻¹": 520, "degeneracy": 1, "lies": "25% above the host's phonon bands", "shares_of_its_kinetic_energy": {"C#1": 0.93, "Ge#2": 0.03}, "moves_for_a_longest_of_1": {"C#1": "0.34 -0.30 -0.89", "Ge#2": "-0.03 0.03 0.05", "Ge#5": "-0.02 -0.01 0.04"}, "changes_of_bonds_with_those_moves": {"C#1–Ge#2": 0.96, "C#1–Ge#3": -0.54, "C#1–Ge#5": -0.58}, "direction_of_C#1's_move": "27° from a ⟨100⟩ direction", "isotopes_in_r²SCAN": [{"change": "¹³C in place of ¹²C at C#1", "wavenumber_cm⁻¹": 501, "shift_cm⁻¹": -18.9}], "by_method_with_64_sites_and_one_k_point_cm⁻¹": {"r²SCAN": 502, "HSE06": 520, "PBEsol": 518, "RPBE": 515}, "methods'_range_as_%_of_their_mean": 3.5}, {"r²SCAN_wavenumber_cm⁻¹": 501, "degeneracy": 1, "lies": "20% above the host's phonon bands", "shares_of_its_kinetic_energy": {"C#1": 0.92, "Ge#4": 0.03}, "moves_for_a_longest_of_1": {"C#1": "-0.64 0.63 -0.45", "Ge#4": "0.04 -0.04 0.05"}, "changes_of_bonds_with_those_moves": {"C#1–Ge#2": -0.48, "C#1–Ge#3": -0.26, "C#1–Ge#5": -0.25, "C#1–Ge#4": 1.07}, "direction_of_C#1's_move": "8° from a ⟨111⟩ direction", "isotopes_in_r²SCAN": [{"change": "¹³C in place of ¹²C at C#1", "wavenumber_cm⁻¹": 483, "shift_cm⁻¹": -18.0}], "by_method_with_64_sites_and_one_k_point_cm⁻¹": {"r²SCAN": 529, "HSE06": 549, "PBEsol": 499, "RPBE": 498}, "methods'_range_as_%_of_their_mean": 9.8}], "light_atoms_in_r²SCAN": [{"atom": "C#1", "neighbours_Å": {"Ge#2": 2.099, "Ge#3": 2.106, "Ge#5": 2.106, "Ge#4": 2.106}, "principal_axes": [{"axis": "0.70 0.72 0.02", "force_constant_eV/Å²": 11.3, "own_wavenumber_cm⁻¹": 507, "quartiles_cm⁻¹": [520, 520, 520]}, {"axis": "-0.32 0.28 0.91", "force_constant_eV/Å²": 11.2, "own_wavenumber_cm⁻¹": 504, "quartiles_cm⁻¹": [520, 520, 520]}, {"axis": "-0.65 0.64 -0.42", "force_constant_eV/Å²": 10.4, "own_wavenumber_cm⁻¹": 485, "quartiles_cm⁻¹": [500, 500, 500]}]}], "bonds_by_method_with_64_sites_and_one_k_point_Å": {"mean from C#1 to Ge#2, Ge#3, Ge#5 and Ge#4": {"r²SCAN": 2.101, "HSE06": 2.091, "PBEsol": 2.09, "RPBE": 2.102}}, "host_crystal": {"primitive_cell_Å": ["2.7734 -2.7734 0.0000", "-2.7734 0.0000 -2.7734", "2.7734 2.7734 0.0000"], "supercell_matrices": {"64 sites": [[2, 4, 2], [2, 0, 2], [2, 0, -2]]}}, "run_times": ["r²SCAN relaxation, force constants and local modes, in VASP, in the small cell, on a 2×2×2 k-mesh (63 atoms): 3,147 s on 32 vCPUs (AMD EPYC).", "r²SCAN relaxation and displacements, in VASP, in the small cell (63 atoms): 1,824 s on 16 vCPUs (AMD EPYC).", "HSE06 relaxation and displacements, in VASP, in the small cell (63 atoms): 2,864 s on 32 vCPUs (Intel Xeon).", "PBEsol relaxation and displacements, in VASP, in the small cell (63 atoms): 788 s on 16 vCPUs (AMD EPYC).", "RPBE relaxation and displacements, in VASP, in the small cell (63 atoms): 1,507 s on 16 vCPUs (AMD EPYC).", "r²SCAN single point at another spin, in VASP, in the small cell (63 atoms): 185 s on 16 vCPUs (Intel Xeon)."]}